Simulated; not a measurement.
{"material": "P4/nmm HfSiS(001) on I4/mmm Rb₂HgO₂(001)", "family": "metals on semiconductors and insulators", "design": {"substrate": "Rb2HgO2", "film": "HfSiS", "fit": 1}, "method": "One abrupt interface between two stoichiometric slabs in vacuum, at 0 K, with the film strained to the substrate. Indices are on the axes of each space group's standard setting. Each crystal was relaxed beforehand in r²SCAN+rVV10 in VASP. The learned potential PET-MAD ranked its faces and endings, and with D3 chose the arrangement, and but for magnetic metals and some other magnets set the film's thinning and inner displacements and each slab's far face, which DFT holds as they are. r²SCAN+rVV10 in our DFT code (PAW, 480 eV, dipole correction) relaxed up to 6 Å on each side of the interface, and the same atoms of each slab alone, for up to three pairs of endings. The values are those of the pair with the highest work of separation less the cost of its two cuts, which is the potential's less what the bare slabs gain in DFT. Band edges are those of the unstrained bulk crystals in HSE06, plus any spin–orbit shift from r²SCAN in VASP, lined up by the atoms' potentials in each slab's middle, and followed to the interface along any field there.", "check_against_measurements": {"summary": "The barriers were compared with published measurements on 249 pairs, whatever face was measured and with a pair's two barriers related by its measured gap, and were 0.45 eV off for electrons and 0.53 for holes (root mean square), with the largest misses on wide gaps. Their differences between two substrates under one metal beat predicting none, though for electrons only narrowly without the gaps of over 5 eV, but those between two metals on one substrate didn't: they were 0.44 eV off against 0.38, though 70% of those measured at 0.2 eV or more had the right sign. The works were compared with those of 62 pairs, mostly from liquid drops on ceramics or glass and then raised by 28% (the median by which the solid metals' calculated surface energies exceed their liquids' measured surface tensions), and were 0.76 J/m² too high on average, most of all on nitrides, SiC and diamond, and their differences were worse than predicting none (1.04 against 0.54 J/m²). The dipole is unchecked. Where two metals' barriers were calculated to differ by 0.65 eV or more, the measured difference was typically a third of that, so a ranking of metals is the calculation's, and may not hold in real contacts. The 25 electron barriers that were calculated at 0.6 eV or less, with 1.5 eV or more for holes, were 0.5 eV too low on average. About a fifth of the library was added after this comparison: most of its magnets, ordered alloys and semimetals, every crystal of over 24 atoms, and those with Pr, Nd or a noble gas. Eleven electron barriers with those metals, seven of them Cr's, were then 0.77 eV off, or 0.43 without Cr on BN, which was 2.2 eV too low. Three more were stopped unfinished.", "properties": {"electron barrier": {"bar": "missed, with an error in a change of substrate of 0.63 eV, against a bar of 0.40 and 1.31 for predicting no change", "least_change_taken_as_resolved": "0.65 eV"}, "hole barrier": {"bar": "missed, with an error in a change of substrate of 0.80 eV, against a bar of 0.40 and 1.71 for predicting no change", "least_change_taken_as_resolved": "0.8 eV"}}, "failed": {"a barrier's change between two metals on one substrate": "an error of 0.44 eV, against a bar of 0.40 and 0.38 for predicting no change", "work of separation": "an error in a change of 1.04 J/m², against a bar of 0.45 and 0.54 for predicting no change"}}, "known_limit": "Against measurements of liquid metals on crystals with a gap, this method's works of separation did worse than predicting no change. They are those of ideal, clean faces, and can be many times the measured ones, above all on diamond, SiC and nitrides. Our DFT code often warns that a k-mesh, which is shifted off Γ, lacks the crystal's symmetry. For 107 bulk crystals with that warning, the HSE06 gaps were within 0.1 eV of VASP's. Its effect on the slabs is untested.", "warnings": ["Nothing tests how far the two crystals would react in time, or whether this interface could be grown. Other faces, endings or oxygen contents can give very different values."], "caution": "Some of these results are doubtful; see the notes after them.", "substrate": {"formula": "Rb2HgO2", "space_group": "I4/mmm", "lattice_lengths_A": [4.087, 4.087, 14.263], "face": "(001)", "cells_in_the_ending": 1, "outer_planes_before_relaxing": "Rb, O at 0.4 Å, Hg at 2.4 Å", "on_the_relaxed_bare_face": "each element's outermost atom lies at a depth of 0.0 Å for Rb, 0.4 Å for O and 2.4 Å for Hg", "hse06_gap_eV": 3.39, "r2scan_rvv10_gap_without_spin_orbit_coupling_eV": 2.46, "spin_orbit_coupling_included": true, "bare_ionisation_energy_eV": 3.67, "bare_electron_affinity_eV": 0.28}, "film": {"formula": "HfSiS", "space_group": "P4/nmm", "lattice_lengths_A": [3.515, 3.515, 7.999], "face": "(001)", "cells_in_the_ending": 1, "outer_planes_before_relaxing": "S, Hf at 0.9 Å", "on_the_relaxed_bare_face": "each element's outermost atom lies at a depth of 0.0 Å for S, 1.0 Å for Hf and 3.0 Å for Si", "note": "The lattice lengths are the unstrained crystal's, and the bare levels the strained film's.", "bare_work_function_eV": 4.89}, "fit": "5 cells of HfSiS(001) on 4 of Rb₂HgO₂(001), with [2-10] along [010], in 66.8 Å² and 120 atoms; the film is strained by +4.0% and +4.0% in the plane and −2.3% along its normal", "values": {"electron_barrier_eV": 2.66, "hole_barrier_eV": 0.74, "work_of_separation_J_per_m2": 0.29, "shortest_distance_across_A": 3.36, "interface_dipole_eV": 1.95}, "standard_errors": {}, "definitions": {"electron_barrier_eV": "The substrate's conduction edge less the Fermi level.", "hole_barrier_eV": "The Fermi level less the substrate's valence edge.", "work_of_separation_J_per_m2": "The energy to part the interface into two relaxed slabs, with the film still strained.", "shortest_distance_across_A": "The shortest distance between an atom of the substrate and one of the film.", "interface_dipole_eV": "How far joining raises the film's levels against the substrate's, from where a common vacuum level puts them."}, "search": ["the learned potential PET-MAD, with D3's dispersion, relaxed 32 placings, and has a work of separation of 0.33 J/m² for this one", "Rb₂HgO₂ ends, before relaxing and in one cell of its face, in Rb, O at 0.4 Å, Hg at 2.4 Å", "HfSiS ends, before relaxing and in one cell of its face, in S, Hf at 0.9 Å"], "other_endings": [], "bonding": "shortest distance across 3.36 Å (S–Rb, the film's atom first); contacts within 1.17 times their covalent radii and 0.7 Å of both atoms' shortest: S–Rb 7.5 per nm² at 3.36–3.72 Å, Hf–Rb 1.5 per nm² at 4.13 Å", "structure": {"cell_A": [[8.174, 0.0, 0.0], [0.0, 8.174, 0.0], [0.0, 0.0, 50.4]], "symbols": "Rb O Hg O Rb Rb O Hg O Rb Rb O Hg O Rb Rb O Hg O Rb Rb O Hg O Rb Rb O Hg O Rb Rb O Hg O Rb Rb O Hg O Rb Rb O Hg O Rb Rb O Hg O Rb Rb O Hg O Rb Rb O Hg O Rb S Hf Si Si Hf S S Hf Si Si Hf S S Hf Si Si Hf S S Hf Si Si Hf S S Hf Si Si Hf S S Hf Si Si Hf S S Hf Si Si Hf S S Hf Si Si Hf S S Hf Si Si Hf S S Hf Si Si Hf S", "substrate_atoms": 60, "positions_from_the_learned_potential_A": [[2.05, 2.05, 7.06], [0.01, 0.01, 7.56], [0.0, 0.01, 9.53], [4.09, 4.09, 11.5], [2.04, 2.04, 11.9], [0.0, 0.0, 14.26], [2.04, 2.04, 14.66], [2.04, 2.04, 16.65], [2.04, 2.04, 18.63], [0.0, 0.0, 19.03], [2.04, 2.04, 21.39], [0.0, 0.0, 21.77], [0.01, 8.17, 23.74], [4.05, 4.09, 25.68], [2.03, 2.05, 26.3], [2.05, 6.14, 7.06], [0.01, 4.1, 7.56], [0.0, 4.09, 9.53], [4.09, 8.17, 11.5], [2.04, 6.13, 11.9], [0.0, 4.09, 14.26], [2.04, 6.13, 14.66], [2.04, 6.13, 16.65], [2.04, 6.13, 18.63], [0.0, 4.09, 19.03], [2.04, 6.13, 21.39], [0.01, 4.09, 21.77], [0.0, 4.11, 23.74], [4.08, 8.15, 25.69], [2.03, 6.14, 26.37], [6.14, 2.05, 7.06], [4.1, 0.01, 7.56], [4.09, 0.01, 9.53], [8.17, 4.09, 11.5], [6.13, 2.04, 11.9], [4.09, 0.0, 14.26], [6.13, 2.04, 14.66], [6.13, 2.04, 16.65], [6.13, 2.04, 18.63], [4.09, 0.0, 19.03], [6.13, 2.04, 21.39], [4.09, 0.0, 21.76], [4.07, 8.16, 23.74], [8.16, 4.12, 25.69], [6.12, 2.05, 26.14], [6.14, 6.14, 7.06], [4.1, 4.1, 7.56], [4.09, 4.09, 9.53], [8.17, 8.17, 11.5], [6.13, 6.13, 11.9], [4.09, 4.09, 14.26], [6.13, 6.13, 14.66], [6.13, 6.13, 16.65], [6.13, 6.13, 18.63], [4.09, 4.09, 19.03], [6.13, 6.13, 21.39], [4.09, 4.09, 21.76], [4.06, 4.1, 23.74], [0.02, 0.0, 25.69], [6.12, 6.14, 26.3], [2.07, 6.03, 43.34], [4.52, 5.21, 42.42], [3.7, 6.85, 40.32], [2.89, 4.39, 40.32], [2.07, 6.03, 38.22], [4.52, 5.21, 37.38], [2.07, 6.03, 35.48], [4.52, 5.21, 34.64], [3.7, 6.85, 32.54], [2.89, 4.4, 32.54], [2.07, 6.03, 30.46], [4.52, 5.23, 29.5], [3.7, 2.76, 43.34], [6.16, 1.94, 42.42], [5.34, 3.58, 40.32], [4.52, 1.12, 40.32], [3.71, 2.76, 38.22], [6.16, 1.94, 37.38], [3.71, 2.76, 35.48], [6.16, 1.94, 34.64], [5.34, 3.58, 32.54], [4.52, 1.13, 32.54], [3.7, 2.77, 30.46], [6.16, 1.94, 29.52], [6.97, 4.4, 43.34], [1.25, 3.58, 42.42], [0.43, 5.21, 40.32], [7.79, 2.76, 40.32], [6.98, 4.39, 38.22], [1.25, 3.58, 37.38], [6.98, 4.39, 35.48], [1.25, 3.58, 34.64], [0.43, 5.21, 32.54], [7.79, 2.76, 32.54], [6.98, 4.4, 30.45], [1.26, 3.58, 29.5], [0.43, 1.13, 43.34], [2.89, 0.31, 42.42], [2.07, 1.94, 40.32], [1.25, 7.66, 40.32], [0.44, 1.12, 38.22], [2.89, 0.31, 37.38], [0.44, 1.13, 35.48], [2.89, 0.31, 34.64], [2.07, 1.94, 32.54], [1.25, 7.67, 32.54], [0.44, 1.12, 30.45], [2.88, 0.31, 29.5], [5.34, 7.67, 43.34], [7.79, 6.85, 42.42], [6.97, 0.31, 40.32], [6.16, 6.03, 40.32], [5.34, 7.66, 38.22], [7.79, 6.85, 37.38], [5.34, 7.66, 35.48], [7.79, 6.85, 34.64], [6.97, 0.31, 32.54], [6.16, 6.03, 32.54], [5.34, 7.67, 30.46], [7.79, 6.84, 29.5]], "relaxed_positions_A": [[2.05, 2.05, 7.06], [0.01, 0.01, 7.56], [0.0, 0.01, 9.53], [4.09, 4.09, 11.5], [2.04, 2.04, 11.9], [0.0, 0.0, 14.26], [2.04, 2.04, 14.66], [2.04, 2.04, 16.65], [2.04, 2.04, 18.63], [0.0, 0.0, 19.03], [2.04, 2.04, 21.39], [0.0, -0.0, 21.78], [0.01, 8.17, 23.75], [4.05, 4.09, 25.7], [2.04, 2.04, 26.29], [2.05, 6.14, 7.06], [0.01, 4.1, 7.56], [0.0, 4.09, 9.53], [4.09, 8.17, 11.5], [2.04, 6.13, 11.9], [0.0, 4.09, 14.26], [2.04, 6.13, 14.66], [2.04, 6.13, 16.65], [2.04, 6.13, 18.63], [0.0, 4.09, 19.03], [2.04, 6.13, 21.39], [0.0, 4.09, 21.78], [0.0, 4.11, 23.75], [4.08, 8.15, 25.7], [2.03, 6.13, 26.35], [6.14, 2.05, 7.06], [4.1, 0.01, 7.56], [4.09, 0.01, 9.53], [8.17, 4.09, 11.5], [6.13, 2.04, 11.9], [4.09, 0.0, 14.26], [6.13, 2.04, 14.66], [6.13, 2.04, 16.65], [6.13, 2.04, 18.63], [4.09, 0.0, 19.03], [6.13, 2.04, 21.39], [4.08, -0.0, 21.78], [4.08, 8.16, 23.75], [8.17, 4.11, 25.71], [6.12, 2.05, 26.14], [6.14, 6.14, 7.06], [4.1, 4.1, 7.56], [4.09, 4.09, 9.53], [8.17, 8.17, 11.5], [6.13, 6.13, 11.9], [4.09, 4.09, 14.26], [6.13, 6.13, 14.66], [6.13, 6.13, 16.65], [6.13, 6.13, 18.63], [4.09, 4.09, 19.03], [6.13, 6.13, 21.39], [4.09, 4.09, 21.78], [4.07, 4.09, 23.75], [0.01, -0.0, 25.71], [6.12, 6.13, 26.29], [2.07, 6.03, 43.37], [4.52, 5.22, 42.45], [3.7, 6.85, 40.35], [2.88, 4.4, 40.35], [2.07, 6.03, 38.25], [4.52, 5.22, 37.41], [2.07, 6.03, 35.52], [4.52, 5.22, 34.67], [3.7, 6.85, 32.55], [2.89, 4.4, 32.55], [2.07, 6.03, 30.47], [4.52, 5.23, 29.47], [3.7, 2.76, 43.37], [6.16, 1.95, 42.45], [5.34, 3.58, 40.35], [4.52, 1.13, 40.35], [3.7, 2.76, 38.25], [6.16, 1.95, 37.41], [3.7, 2.76, 35.52], [6.16, 1.95, 34.67], [5.34, 3.58, 32.54], [4.52, 1.13, 32.55], [3.7, 2.77, 30.46], [6.16, 1.95, 29.5], [6.97, 4.4, 43.37], [1.25, 3.58, 42.45], [0.43, 5.22, 40.35], [7.79, 2.76, 40.35], [6.97, 4.4, 38.25], [1.25, 3.58, 37.41], [6.97, 4.4, 35.52], [1.25, 3.58, 34.67], [0.43, 5.21, 32.55], [7.79, 2.76, 32.54], [6.98, 4.4, 30.46], [1.27, 3.58, 29.47], [0.43, 1.13, 43.37], [2.89, 0.31, 42.45], [2.07, 1.95, 40.35], [1.25, 7.67, 40.35], [0.43, 1.13, 38.25], [2.89, 0.31, 37.41], [0.43, 1.13, 35.52], [2.89, 0.31, 34.67], [2.07, 1.95, 32.55], [1.25, 7.67, 32.55], [0.44, 1.12, 30.46], [2.87, 0.31, 29.47], [5.34, 7.67, 43.37], [7.79, 6.85, 42.45], [6.97, 0.31, 40.35], [6.15, 6.03, 40.35], [5.34, 7.67, 38.25], [7.79, 6.85, 37.41], [5.34, 7.67, 35.52], [7.79, 6.85, 34.67], [6.97, 0.31, 32.54], [6.16, 6.03, 32.55], [5.33, 7.67, 30.46], [7.79, 6.84, 29.47]], "largest_force_eV_per_A": 0.019}, "notes_on_the_results": {"warnings": ["HfSiS has few states at its Fermi level, which its faces, strain or doping can therefore move, and it's calculated without spin–orbit coupling."]}, "run_times": ["structure search with the learned potential PET-MAD and D3 (120 atoms): 160 s on 16 vCPUs (AMD EPYC).", "r²SCAN+rVV10 potentials and edges of a bulk crystal in our DFT code (5 atoms): 5 s on 16 vCPUs (AMD EPYC).", "HSE06 band edges of a bulk crystal in our DFT code (5 atoms): 8 s on 16 vCPUs (AMD EPYC).", "r²SCAN+rVV10 relaxation of a slab in our DFT code, 3 runs (60 to 120 atoms): 54 to 580 s each on 16 vCPUs (Intel Xeon).", "r²SCAN+rVV10 single point of a slab in our DFT code (120 atoms): 652 s on 60 vCPUs (Intel Xeon).", "r²SCAN+rVV10 single point of a slab in our DFT code, 2 runs (60 atoms): 201 to 408 s each on 16 vCPUs (Intel Xeon)."]}